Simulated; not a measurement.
{"series": "Adsorption of HfCp(NMe2)3 on NHx-ended nitrides", "what_changes": "the nitride", "about": "These values are gathered from the members' own records, and the series may have further members that aren't given here. A pair of members is compared in the methods that have both. The methods disagree on it if two put it in opposite orders, each by more than any stated margin, and it's otherwise too close to tell if one is within that margin. Signs are counted likewise. A percentage is null where the mean size is within the margin. Agreement between methods doesn't show that they're right.", "quantities": [{"quantity": "adsorption energy, in eV", "methods_and_checks": ["Plane-wave PAW DFT, with one adsorbate in a periodic slab's cell. A learned potential proposed the poses, r²SCAN+rVV10 relaxed the best, and the other functionals took its lowest structure, which they relaxed again on metals and left as it was elsewhere, so another form may be lower in them. Each value is for the lowest structure found in which the adsorbate stays whole, counted from the clean slab and the free adsorbate, and is negative for binding. A member that reacted in every start, or in effect in its lowest structure, is missing. Reactions weren't searched for and no barrier was calculated, so a member with no remark on a lower product may be only metastable too. Members can also differ in their cell, as each one's coverage shows, and unlike surfaces in their slab's thickness and in how fully they're ended."], "members": [{"member": "AlN(0001), with NH₂ on three in four of the top Al atoms and NH₃ on the rest", "note": "1.0 per nm²; no bond to the surface; its class is unchecked against measurements", "r²SCAN+rVV10": -0.8, "rev-vdW-DF2": -0.67, "RPBE-D3": -0.78, "HSE06-D3": -0.83, "ωB97M-V": -0.91}, {"member": "β-Si₃N₄(0001) with 6.0 NH₂ and 6.0 NH per nm²", "note": "0.7 per nm²; hydrogen-bonded; its class is unchecked against measurements", "r²SCAN+rVV10": -0.89, "rev-vdW-DF2": -0.74, "RPBE-D3": -0.93, "HSE06-D3": -0.93, "ωB97M-V": -0.93}, {"member": "TiN(111), with a full layer of NH in the places of the next N", "note": "0.7 per nm²; no bond to the surface; its class is unchecked against measurements", "r²SCAN+rVV10": -0.88, "rev-vdW-DF2": -0.72, "vdW-DF2": -0.72}, {"member": "GaN(0001), with NH₂ on three in four of the top Ga atoms and NH₃ on the rest", "note": "1.0 per nm²; no bond to the surface; its class is unchecked against measurements", "r²SCAN+rVV10": -0.79, "rev-vdW-DF2": -0.64, "RPBE-D3": -0.74, "HSE06-D3": -0.82, "ωB97M-V": -0.89}, {"member": "θ-TaN(0001), with a full layer of NH in the places of the next N", "note": "1.1 per nm²; no bond to the surface; without the slab its periodic images attract it by 0.09 eV in r²SCAN+rVV10; its class is unchecked against measurements", "r²SCAN+rVV10": -0.98, "rev-vdW-DF2": -0.81, "vdW-DF2": -0.83}], "agreement": {"margin": 0.05, "all methods": {"on_each_member's_sign": {"agree": 5, "disagree": 0}, "on_each_pair's_order": {"agree": 5, "disagree": 0, "too_close_to_tell": 5}}, "rev-vdW-DF2 against r²SCAN+rVV10": {"on_each_member's_sign": {"agree": 5, "disagree": 0}, "on_each_pair's_order": {"agree": 7, "disagree": 0, "too_close_to_tell": 3}, "mean_difference": 0.152, "mean_absolute_difference_as_percent_of_the_mean_size": 17.5, "mean_absolute_difference_in_changes_between_members_as_percent_of_their_mean_size": 19.1}, "RPBE-D3 against r²SCAN+rVV10": {"on_each_member's_sign": {"agree": 3, "disagree": 0}, "on_each_pair's_order": {"agree": 2, "disagree": 0, "too_close_to_tell": 1}, "mean_difference": 0.01, "mean_absolute_difference_as_percent_of_the_mean_size": 4.4, "mean_absolute_difference_in_changes_between_members_as_percent_of_their_mean_size": 90.0}, "HSE06-D3 against r²SCAN+rVV10": {"on_each_member's_sign": {"agree": 3, "disagree": 0}, "on_each_pair's_order": {"agree": 2, "disagree": 0, "too_close_to_tell": 1}, "mean_difference": -0.0333, "mean_absolute_difference_as_percent_of_the_mean_size": 4.0, "mean_absolute_difference_in_changes_between_members_as_percent_of_their_mean_size": 10.0}, "ωB97M-V against r²SCAN+rVV10": {"on_each_member's_sign": {"agree": 3, "disagree": 0}, "on_each_pair's_order": {"agree": 0, "disagree": 0, "too_close_to_tell": 3}, "mean_difference": -0.0833, "mean_absolute_difference_as_percent_of_the_mean_size": 10.1, "mean_absolute_difference_in_changes_between_members_as_percent_of_their_mean_size": 70.0}, "vdW-DF2 against r²SCAN+rVV10": {"on_each_member's_sign": {"agree": 2, "disagree": 0}, "on_each_pair's_order": {"agree": 1, "disagree": 0}, "mean_difference": 0.155, "mean_absolute_difference_as_percent_of_the_mean_size": 16.7, "mean_absolute_difference_in_changes_between_members_as_percent_of_their_mean_size": 10.0}}}]}